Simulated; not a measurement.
{"formula": "MgHfF6", "space_group": "R-3", "property": "Bader charges", "method": {"name": "r²SCAN, with Bader's analysis of the density", "program": "our DFT code", "known_error": "In our tests on over 100 crystals, our DFT code's and VASP's mean charges of an element differed by 0.01 e in the median, and by about 0.3 e at most, in perchlorates, where our DFT code's match a calculation with all the electrons."}, "notes": ["A Bader charge is not an oxidation state: in a salt it's usually smaller, and in an alloy it also counts how the atoms share the space.", "Our own script averages the atoms' charges, and gives any maximum of the density on a bond between two like atoms of a non-metal or metalloid to those atoms.", "The values leave out spin–orbit coupling.", "The remaining notes are on the crystal's structure and ground state.", "The gap of a halide in r²SCAN is typically 25 to 35% too narrow, by our tests."], "values": {"mean_charges_e": {"Mg": 1.81, "Hf": 2.95, "F": -0.79}, "mean_basin_volumes_Å3": {"Mg": 4.5, "Hf": 9.7, "F": 16.4}}, "structure": {"cell": {"a": 5.497, "c": 13.787}, "sites": [["Mg", "3a", 0, 0, 0], ["Hf", "3b", 0, 0, 0.5], ["F", "18f", 0.0021, 0.4387, 0.7496]], "relaxed_in": "r²SCAN", "starting_structure": "a guess, made by putting other elements into another crystal's structure, and relaxing or resizing it with learned potentials"}, "ground_state": {"method": "r²SCAN", "program": "our DFT code", "energy_above_hull_meV_per_atom": 0, "magnetic_order": "none"}, "notes_on_the_results": {"notes": ["The basins leave out 6% of the cell, where the density is under 0.001 electrons per bohr³."]}, "run_times": {"this_property": ["Our DFT code, r²SCAN single point with Bader charges (8 atoms, 7×7×7 k-mesh): 11 s on 4 vCPUs (AMD EPYC)."]}}